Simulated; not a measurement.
{"title": "Electromigration through the bulk of Al3Lu: activation energies and diffusion coefficients", "crystal": {"formula": "Al3Lu", "structure": "L12", "space group": "Pm-3m (221)", "r²SCAN conventional cell's edges in Å, and its angles": [4.16, 4.16, 4.16, 90.0, 90.0, 90.0]}, "method": "Plane-wave PAW DFT in our DFT code, in a periodic cell of 108 sites, at the perfect crystal's lattice at 0 K, with no spin–orbit coupling or zero-point energy. The learned potential PET-MAD proposed the starting structures, and gives none of the values. Structures and vibrations are r²SCAN's, without spin, with 0.25 eV of Gaussian smearing and k-points about 0.25 Å⁻¹ apart. Energies are single points on an interpolated mesh that is three times as fine, extrapolated from 0.15 eV of smearing to none, each with a search for lower electronic and magnetic states at 0.36 Å⁻¹. PBEsol and RPBE take those structures, scaled to their own volumes of the crystal. The smooth cutoff's middle is 360 eV in r²SCAN and 360 eV in the others. Each energy is corrected to zero pressure, by r²SCAN's stress and bulk modulus. Saddles are from climbing-image elastic bands, and each carrier counts only the lowest routes that were found. The Lu interstitial needed a wider cell, of 128 sites, which has its own k-points, and its softest vibrations raised to 1.0 THz.", "lab_check": "This method missed its lab check. The main method differed from the measured values of 12 energies of vacancies' formation and migration by 12% on average; 5 elements' activation energies of self-diffusion by 3% on average; 5 elements' diffusion coefficients at high temperatures by a factor of 6.9 on average (all too low); 7 tracers' activation energies in compounds by 27% on average (5 too high); and 4 tracers' diffusion coefficients in compounds by a factor of 110 on average (all too low). Those are in Al, Co, Cu, Mo, MoSi2, Ni2Si, Ni3Al, NiAl, TiAl and W, and we found no firm value for Ru, Rh or Ir. Only the compounds' tracers were outside our limits. Compounds were taken as exactly stoichiometric, though a slight excess of one element can move their energies by more than these misses.", "our_tests": "In r²SCAN, in five or six crystals of high symmetry, cells of over twice the size moved 24 single defects' formation energies by 2% on average (0.13 eV at most), and 10 vacancies' barriers by 2% (0.08 eV). One of those cells' 9 searches for an interstitial missed its lowest form, by 0.2 eV. Denser k-points moved such energies by under 1% on average, and prefactors by up to threefold. A second search, on another potential, repeated 20 of 20 defects' barriers, and VASP's single points differed on 13 by under 1% on average (0.04 eV at most). A search can still miss a lower form or route. ", "about": "A current moves atoms by biasing their diffusion, and this gives that diffusion through the bulk, from the listed carriers alone. Their walks' count of parallel paths can be threefold off. A narrow line's surfaces and boundaries are usually faster. An activation energy is the slope of an Arrhenius plot at 300 °C, and includes the carrier's formation. An element's D is its drift speed under a unit force on its atoms, times kT. It counts only net transport. Cycles that swap like atoms add nothing to it, so a tracer can diffuse many times faster, with a lower activation energy. The faster element's drift first changes the composition, while a void needs whole formula units to leave, whose D is that with the composition kept. The divacancy has one vacancy of each element, and an antisite's vacancy is on the sites that the antisite has joined. Defects are dilute and in equilibrium, which a real film may be far from at 400 °C or less. All methods take their entropies from r²SCAN's classical harmonic vibrations, with any under 1.0 THz raised to that, and with an even thermal expansion to first order. Electrons' and spins' entropies are left out. A compound's formation energies are effective ones: the slope of the Arrhenius plot of a defect's number at 300 °C, at a fixed composition, which is about zero for the defect that holds an excess. An excess of either element is held in solution, though a real crystal may shed it as another phase. The temperatures stand for a working chip, an accelerated test and the hottest step in making its wiring, at zero pressure. The current's force isn't calculated here.", "carriers that rest as other defects, in r²SCAN": {"Lu interstitial": "Lu on Al's site and Al interstitial"}, "by composition": {"stoichiometric": {"in any direction": {"each carrier's activation energy at its limiting saddle, eV": {"Al vacancy": {"r²SCAN": 2.24, "PBEsol": 2.26, "RPBE": 1.88}, "Lu vacancy": {"r²SCAN": 5.35, "PBEsol": 4.96, "RPBE": 4.32}, "Al antisite with a vacancy": {"r²SCAN": 6.76, "PBEsol": 6.25, "RPBE": 5.43}, "Lu antisite with a vacancy": {"r²SCAN": 4.51, "PBEsol": 4.39, "RPBE": 3.84}, "divacancy": {"r²SCAN": 4.58, "PBEsol": 4.53, "RPBE": 3.86}, "Al interstitial": {"r²SCAN": 2.15, "PBEsol": 2.2, "RPBE": 1.74}, "Lu interstitial": {"r²SCAN": 4.38, "PBEsol": 4.32, "RPBE": 3.71}}, "Al": {"set mainly, in r²SCAN at 300 °C, by the": "Al interstitial", "activation energy, eV": {"r²SCAN": 2.15, "PBEsol": 2.2, "RPBE": 1.74, "spread": "0.46 eV, or 23% of their mean size"}, "r²SCAN prefactor, cm²/s": 0.6, "r²SCAN activation volume, in atoms' volumes": 0.48, "log10 of D, in cm²/s": {"100 °C": {"r²SCAN": -29.2, "PBEsol": -30.0, "RPBE": -23.8, "spread": 6.2}, "300 °C": {"r²SCAN": -19.1, "PBEsol": -19.6, "RPBE": -15.6, "spread": 4.0}, "400 °C": {"r²SCAN": -16.3, "PBEsol": -16.8, "RPBE": -13.3, "spread": 3.5}}}, "Lu": {"set mainly, in r²SCAN at 300 °C, by the": "Lu interstitial", "activation energy, eV": {"r²SCAN": 4.38, "PBEsol": 4.32, "RPBE": 3.71, "spread": "0.67 eV, or 16% of their mean size"}, "r²SCAN prefactor, cm²/s": 700.0, "r²SCAN activation volume, in atoms' volumes": 0.9, "log10 of D, in cm²/s": {"100 °C": {"r²SCAN": -56.3, "PBEsol": -55.3, "RPBE": -47.1, "spread": 9.2}, "300 °C": {"r²SCAN": -35.7, "PBEsol": -35.0, "RPBE": -29.6, "spread": 6.1}, "400 °C": {"r²SCAN": -30.0, "PBEsol": -29.3, "RPBE": -24.8, "spread": 5.2}}}, "whole formula units": {"set mainly, in r²SCAN at 300 °C, by the": "Lu interstitial", "activation energy, eV": {"r²SCAN": 4.38, "PBEsol": 4.32, "RPBE": 3.71, "spread": "0.67 eV, or 16% of their mean size"}, "r²SCAN prefactor, cm²/s": 3000.0, "r²SCAN activation volume, in atoms' volumes": 0.9, "log10 of D, in cm²/s": {"100 °C": {"r²SCAN": -55.7, "PBEsol": -54.7, "RPBE": -46.5, "spread": 9.2}, "300 °C": {"r²SCAN": -35.1, "PBEsol": -34.4, "RPBE": -29.0, "spread": 6.1}, "400 °C": {"r²SCAN": -29.4, "PBEsol": -28.7, "RPBE": -24.2, "spread": 5.2}}}}}, "0.2 at.% more Al": {"in any direction": {"each carrier's activation energy at its limiting saddle, eV": {"Al vacancy": {"r²SCAN": 2.67, "PBEsol": 2.66, "RPBE": 2.23}, "Lu vacancy": {"r²SCAN": 4.04, "PBEsol": 3.77, "RPBE": 3.29}, "Al antisite with a vacancy": {"r²SCAN": 3.71, "PBEsol": 3.47, "RPBE": 3.02}, "Lu antisite with a vacancy": {"r²SCAN": 6.69, "PBEsol": 6.39, "RPBE": 5.56}, "divacancy": {"r²SCAN": 3.71, "PBEsol": 3.74, "RPBE": 3.18}, "Al interstitial": {"r²SCAN": 1.71, "PBEsol": 1.8, "RPBE": 1.4}, "Lu interstitial": {"r²SCAN": 5.69, "PBEsol": 5.52, "RPBE": 4.74}}, "Al": {"set mainly, in r²SCAN at 300 °C, by the": "Al interstitial", "activation energy, eV": {"r²SCAN": 1.71, "PBEsol": 1.8, "RPBE": 1.4, "spread": "0.41 eV, or 25% of their mean size"}, "r²SCAN prefactor, cm²/s": 0.07, "r²SCAN activation volume, in atoms' volumes": 0.33, "log10 of D, in cm²/s": {"100 °C": {"r²SCAN": -24.3, "PBEsol": -25.5, "RPBE": -20.0, "spread": 5.5}, "300 °C": {"r²SCAN": -16.2, "PBEsol": -16.9, "RPBE": -13.4, "spread": 3.5}, "400 °C": {"r²SCAN": -14.0, "PBEsol": -14.6, "RPBE": -11.6, "spread": 3.0}}}, "Lu": {"set mainly, in r²SCAN at 300 °C, by the": "divacancy", "activation energy, eV": {"r²SCAN": 3.72, "PBEsol": 3.5, "RPBE": 3.08, "spread": "0.64 eV, or 19% of their mean size"}, "r²SCAN prefactor, cm²/s": 0.04, "r²SCAN activation volume, in atoms' volumes": 1.6, "log10 of D, in cm²/s": {"100 °C": {"r²SCAN": -51.7, "PBEsol": -48.8, "RPBE": -42.9, "spread": 8.8}, "300 °C": {"r²SCAN": -34.2, "PBEsol": -32.4, "RPBE": -28.5, "spread": 5.7}, "400 °C": {"r²SCAN": -29.3, "PBEsol": -27.8, "RPBE": -24.5, "spread": 4.8}}}, "whole formula units": {"set mainly, in r²SCAN at 300 °C, by the": "divacancy", "activation energy, eV": {"r²SCAN": 3.72, "PBEsol": 3.5, "RPBE": 3.08, "spread": "0.64 eV, or 19% of their mean size"}, "r²SCAN prefactor, cm²/s": 0.2, "r²SCAN activation volume, in atoms' volumes": 1.6, "log10 of D, in cm²/s": {"100 °C": {"r²SCAN": -51.1, "PBEsol": -48.2, "RPBE": -42.3, "spread": 8.8}, "300 °C": {"r²SCAN": -33.6, "PBEsol": -31.8, "RPBE": -27.9, "spread": 5.7}, "400 °C": {"r²SCAN": -28.7, "PBEsol": -27.2, "RPBE": -23.9, "spread": 4.8}}}}}, "0.2 at.% more Lu": {"in any direction": {"each carrier's activation energy at its limiting saddle, eV": {"Al vacancy": {"r²SCAN": 1.68, "PBEsol": 1.74, "RPBE": 1.4}, "Lu vacancy": {"r²SCAN": 7.03, "PBEsol": 6.52, "RPBE": 5.76}, "Al antisite with a vacancy": {"r²SCAN": 10.68, "PBEsol": 9.88, "RPBE": 8.79}, "Lu antisite with a vacancy": {"r²SCAN": 1.7, "PBEsol": 1.8, "RPBE": 1.44}, "divacancy": {"r²SCAN": 5.7, "PBEsol": 5.57, "RPBE": 4.83}, "Al interstitial": {"r²SCAN": 2.71, "PBEsol": 2.72, "RPBE": 2.22}, "Lu interstitial": {"r²SCAN": 2.7, "PBEsol": 2.77, "RPBE": 2.27}}, "Al": {"set mainly, in r²SCAN at 300 °C, by the": "Al vacancy", "activation energy, eV": {"r²SCAN": 1.68, "PBEsol": 1.75, "RPBE": 1.4, "spread": "0.34 eV, or 21% of their mean size"}, "r²SCAN prefactor, cm²/s": 0.003, "r²SCAN activation volume, in atoms' volumes": 1.01, "log10 of D, in cm²/s": {"100 °C": {"r²SCAN": -25.2, "PBEsol": -26.1, "RPBE": -21.5, "spread": 4.6}, "300 °C": {"r²SCAN": -17.3, "PBEsol": -17.9, "RPBE": -14.9, "spread": 3.0}, "400 °C": {"r²SCAN": -15.1, "PBEsol": -15.6, "RPBE": -13.1, "spread": 2.5}}}, "Lu": {"set mainly, in r²SCAN at 300 °C, by the": "Lu antisite with a vacancy", "activation energy, eV": {"r²SCAN": 1.72, "PBEsol": 1.81, "RPBE": 1.45, "spread": "0.36 eV, or 22% of their mean size"}, "r²SCAN prefactor, cm²/s": 0.0001, "r²SCAN activation volume, in atoms' volumes": 0.99, "log10 of D, in cm²/s": {"100 °C": {"r²SCAN": -27.2, "PBEsol": -28.3, "RPBE": -23.5, "spread": 4.8}, "300 °C": {"r²SCAN": -19.1, "PBEsol": -19.8, "RPBE": -16.7, "spread": 3.1}, "400 °C": {"r²SCAN": -16.8, "PBEsol": -17.5, "RPBE": -14.8, "spread": 2.7}}}, "whole formula units": {"set mainly, in r²SCAN at 300 °C, by the": "Lu antisite with a vacancy", "activation energy, eV": {"r²SCAN": 1.72, "PBEsol": 1.8, "RPBE": 1.44, "spread": "0.36 eV, or 22% of their mean size"}, "r²SCAN prefactor, cm²/s": 0.0004, "r²SCAN activation volume, in atoms' volumes": 0.99, "log10 of D, in cm²/s": {"100 °C": {"r²SCAN": -26.6, "PBEsol": -27.8, "RPBE": -23.0, "spread": 4.8}, "300 °C": {"r²SCAN": -18.5, "PBEsol": -19.3, "RPBE": -16.2, "spread": 3.1}, "400 °C": {"r²SCAN": -16.3, "PBEsol": -16.9, "RPBE": -14.3, "spread": 2.6}}}}}}, "for reference, copper, calculated alike": {"set mainly, in r²SCAN at 300 °C, by the": "Cu vacancy", "activation energy, eV": {"r²SCAN": 1.96, "PBEsol": 2.07, "RPBE": 1.68, "spread": "0.39 eV, or 20% of their mean size"}, "r²SCAN prefactor, cm²/s": 0.05, "r²SCAN activation volume, in atoms' volumes": 0.83, "log10 of D, in cm²/s": {"100 °C": {"r²SCAN": -27.8, "PBEsol": -29.3, "RPBE": -24.1, "spread": 5.2}, "300 °C": {"r²SCAN": -18.6, "PBEsol": -19.5, "RPBE": -16.1, "spread": 3.4}, "400 °C": {"r²SCAN": -16.0, "PBEsol": -16.8, "RPBE": -13.9, "spread": 2.9}}}}